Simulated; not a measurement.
{"property": "ideal tensile strength", "host": "TiSi2", "host_structure": "C49", "load": "tension along [0 1 0]", "series": ["Ideal strengths of C49 TiSi2", "The ideal strength of C49 crystals in tension along [0 1 0]"], "definition": "The crystal is stretched along [0 1 0], which is z, with its atoms and the other five stresses relaxed. The x axis is along [1 0 0]. The ideal strength is the first peak of the true stress against the engineering strain, along a path that keeps the cell's periodicity and the symmetry that the load leaves. It is an upper bound for a crystal with no defects, and real ones usually fail far below it.", "method": "r²SCAN, PBEsol and RPBE each relaxed the crystal and followed its own path, in VASP 6.6.1 (a patched build), in a cell of 6 atoms with 1,280 k-points and Methfessel–Paxton smearing of 0.2 eV. All values are from plane waves to 600 eV and the PAW datasets Ti_sv_GW and Si. Stresses were corrected for the basis's Pulay stress. An optimiser of ours relaxed whatever the load's symmetry leaves free, until what was left should change the stress by about 1% or 0.02 GPa, though a point, even the peak, can be some 6% high where the crystal is about to give way. The highest point was then nudged, within that symmetry, and relaxed again more tightly. A fall of under 2% or 0.12 GPa isn't counted as a peak. The peak is the highest calculated point, so its strain can be off by half a step, and its stress can be about 2% low. The runs had no spin, and at the highest stress a start from parallel moments found no lower state. r²SCAN's path was tested near its highest stress, and further back if it was unstable there. The test took the phonons by finite displacements (Phonopy), at the 6 wavevectors of a supercell of 36 atoms with 96 k-points, and long waves in every direction from the elastic constants under that stress. It misses instabilities at other wavevectors, and any that has healed by that strain. Wavevectors are in the conventional cell's reciprocal vectors. There is no spin–orbit coupling, zero-point motion or temperature.", "known_errors": "On the cases calculated so far, the main method missed its check against published measurements, most of them taken from abstracts or at second hand: the limit in tension should be at least the strength of the best whiskers, nanowires and sheets, and was 2.4 times that at the median of 31 axes. But it was over 10% below in 5, mostly fcc metals along [1 1 0], whose measurements are themselves doubtful. Over all, the order was right in 84% of the pairs whose measurements differ by over 30%. In a sample of cases, a finer k-mesh with less smearing moved most peaks by under 1%, but several metals' by up to 7%. Where a curve pauses, the mesh can also decide whether that pause counts as the first peak, and so change the value severalfold. Single points in a second code, our DFT code, on the same structures gave most peak stresses within 2%, and all over 1 GPa within 6%. A metal's first slope is less certain than its peak. ", "peak_stress_GPa": {"r2SCAN": 22.0, "PBEsol": 23.5, "RPBE": 20.0}, "agreement": "The methods span 3.5 GPa, or 16% of their mean size.", "strain_at_the_peak_percent": {"r2SCAN": 23.8, "PBEsol": 25.0, "RPBE": 23.6}, "how_the_path_ends": {"r2SCAN, PBEsol and RPBE": "The stress passes through a smooth peak."}, "earlier_instability": "In r²SCAN no tested phonon or long wave is clearly unstable at a strain of 22.5%, where the stress is 99% of its highest.", "peak_stress_over_modulus_under_this_load_r2SCAN": 0.123, "unstrained_crystal": {"space_group": "Cmcm (63)", "conventional_cell_to_which_the_indices_refer": {"r2SCAN": {"a_ang": 3.526, "b_ang": 13.524, "c_ang": 3.565}, "PBEsol": {"a_ang": 3.516, "b_ang": 13.351, "c_ang": 3.559}, "RPBE": {"a_ang": 3.567, "b_ang": 13.657, "c_ang": 3.597}}, "modulus_under_this_load_from_the_elastic_constants_r2SCAN_GPa": 178, "the_same_from_a_parabola_through_the_path's_first_three_points_r2SCAN_GPa": 176, "structure_r2SCAN": {"cell_ang": [[1.763, 0.0, -6.762], [1.763, 0.0, 6.762], [0.0, -3.565, 0.0]], "atoms_ang": ["Ti 1.763 -0.891 -5.366", "Ti 1.763 -2.674 5.366", "Si 1.763 -0.891 3.385", "Si 1.763 -2.674 -3.385", "Si 1.763 -0.891 -0.787", "Si 1.763 -2.674 0.787"]}}, "path_r2SCAN": {"columns": ["strain_percent", "stress_GPa", "energy_meV_per_atom", "volume_change_percent", "strain_along_x_percent", "strain_along_y_percent", "the_Ti–Si_bond_that_stretches_most_ang"], "rows": ["0.0 | 0.0 | 0.0 | 0.0 | 0.0 | 0.0 | 2.806", "1.0 | 1.7 | 0.8 | 0.7 | -0.2 | -0.1 | 2.822", "2.5 | 4.02 | 4.6 | 1.8 | -0.4 | -0.3 | 2.845", "5.0 | 7.49 | 17.4 | 3.5 | -0.8 | -0.6 | 2.887", "7.5 | 10.5 | 37.1 | 5.3 | -1.2 | -0.8 | 2.93", "10.0 | 13.2 | 62.9 | 7.0 | -1.7 | -1.1 | 2.976", "12.5 | 15.7 | 94.0 | 8.7 | -2.0 | -1.4 | 3.024", "15.0 | 17.7 | 129.6 | 10.4 | -2.3 | -1.7 | 3.075", "17.5 | 19.5 | 169.1 | 12.1 | -2.6 | -2.0 | 3.131", "20.0 | 21.0 | 211.6 | 13.7 | -2.8 | -2.5 | 3.193", "22.5 | 21.8 | 256.5 | 15.3 | -3.1 | -2.9 | 3.268", "23.8 | 22.0 | 279.9 | 16.0 | -3.1 | -3.2 | 3.308", "25.0 | 21.8 | 302.0 | 16.7 | -3.2 | -3.6 | 3.349", "26.2 | 21.4 | 324.2 | 17.3 | -3.3 | -3.9 | 3.399", "27.5 | 20.3 | 345.7 | 17.6 | -3.5 | -4.4 | 3.452"]}, "tests_of_stability_r2SCAN": {"columns": ["strain_percent", "lowest_phonon", "stiffness_of_the_softest_long_wave_GPa"], "rows": ["22.5 | 2.47 THz at q = (0.333, 1, 0) | 12.6"]}, "path_PBEsol_strain_percent_and_stress_GPa": "0.0 -0.01; 1.0 1.85; 2.5 4.38; 5.0 8.04; 7.5 11.1; 10.0 13.8; 12.5 16.3; 15.0 18.4; 17.5 20.2; 20.0 21.7; 22.5 22.9; 25.0 23.5; 27.5 23.0; 30.0 21.4", "path_RPBE_strain_percent_and_stress_GPa": "0.0 -0.02; 1.0 1.54; 2.5 3.65; 5.0 6.84; 7.5 9.57; 10.0 12.1; 12.5 14.2; 15.0 16.0; 17.5 17.6; 20.0 19.0; 22.5 20.0; 23.6 20.0; 25.0 19.9; 27.5 18.8", "at_the_highest_stress_r2SCAN": {"space_group": "Cmcm (63)", "stresses_xx_yy_zz_yz_xz_xy_GPa_tension_positive": [0.01, 0.0, 22.0, 0.0, 0.0, 0.0], "bonds_in_the_cell_with_their_lengths_unstrained_and_here_ang": ["4 Ti–Si: 2.81 to 3.31", "4 Ti–Si: 2.66 to 2.81", "4 Ti–Si: 2.66 to 2.77", "8 Ti–Si: 2.58 to 2.68", "2 Si–Si: 2.38 to 2.43", "4 Si–Si: 2.51 to 2.43"], "structure": {"cell_ang": [[1.707, 0.0, -8.37], [1.707, 0.0, 8.37], [0.0, -3.451, 0.0]], "atoms_ang": ["Ti 1.707 -0.863 -6.389", "Ti 1.707 -2.588 6.389", "Si 1.707 -0.863 4.167", "Si 1.707 -2.588 -4.167", "Si 1.707 -0.863 -0.852", "Si 1.707 -2.588 0.852"]}}, "run_times": ["r²SCAN relaxation of the crystal, in VASP (6 atoms): 825 s on 32 vCPUs (AMD EPYC).", "r²SCAN relaxations along the path, in VASP, 2 runs (6 atoms): 591 to 1,408 s each on 32 vCPUs (AMD EPYC, Intel Xeon).", "r²SCAN single point at the peak, and a trial of moments, in VASP (6 atoms): 426 s on 32 vCPUs (AMD EPYC).", "r²SCAN phonons and stiffness of the unstrained crystal, in VASP (36 atoms): 14,177 s on 32 vCPUs (AMD EPYC).", "r²SCAN phonons and stiffness of the strained crystal, in VASP (36 atoms): 7,424 s on 32 vCPUs (AMD EPYC).", "PBEsol relaxation of the crystal, in VASP (6 atoms): 155 s on 32 vCPUs (AMD EPYC).", "PBEsol relaxations along the path, in VASP (6 atoms): 889 s on 32 vCPUs (AMD EPYC).", "RPBE relaxation of the crystal, in VASP (6 atoms): 186 s on 32 vCPUs (Intel Xeon).", "RPBE relaxations along the path, in VASP (6 atoms): 922 s on 32 vCPUs (AMD EPYC)."]}